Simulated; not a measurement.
{"material": "R-3m PdCoO₂(0001) on Fm-3m CaF₂(111)", "family": "metals on semiconductors and insulators", "design": {"substrate": "CaF2", "film": "PdCoO2", "fit": 1}, "method": "One abrupt interface between two stoichiometric slabs in vacuum, at 0 K, with the film strained to the substrate. Each crystal was relaxed beforehand in r²SCAN+rVV10 in VASP. The learned potential PET-MAD ranked its faces and endings, and with D3 chose the arrangement, and but for a ferromagnet set the film's thinning and inner displacements and each slab's far face, which DFT holds as they are. r²SCAN+rVV10 in our DFT code (PAW, 480 eV, dipole correction) relaxed up to 6 Å on each side of the interface, and the same atoms of each slab alone, for up to three pairs of endings. The values are those of the pair with the highest work of separation less what its two cuts cost in the potential. Band edges are those of the unstrained bulk crystals in HSE06, plus any spin–orbit shift from r²SCAN in VASP, lined up by the atoms' potentials in each slab's middle, and followed to the interface along any field there.", "check_against_measurements": {"summary": "The barriers were compared with published measurements on 249 pairs, whatever face was measured and with a pair's two barriers related by its measured gap, and were 0.45 eV off for electrons and 0.53 for holes (root mean square), with the largest misses on wide gaps. Their differences between two substrates under one metal beat predicting none, though for electrons only narrowly without the gaps of over 5 eV, but those between two metals on one substrate didn't: they were 0.44 eV off against 0.38, though 70% of those measured at 0.2 eV or more had the right sign. The works were compared with those of 62 pairs, mostly from liquid drops on ceramics or glass and then raised by 28% (the median by which the solid metals' calculated surface energies exceed their liquids' measured surface tensions), and were 0.76 J/m² too high on average, most of all on nitrides, SiC and diamond, and their differences were worse than predicting none (1.04 against 0.54 J/m²). The dipole is unchecked. Where two metals' barriers were calculated to differ by 0.65 eV or more, the measured difference was typically a third of that, so a ranking of metals is the calculation's, and may not hold in real contacts. The 25 electron barriers that were calculated at 0.6 eV or less, with 1.5 eV or more for holes, were 0.5 eV too low on average. About a fifth of the library was added after this comparison: most of its magnets, ordered alloys and semimetals, every crystal of over 24 atoms, and those with Pr, Nd or a noble gas. Eleven electron barriers with those metals, seven of them Cr's, were then 0.77 eV off, or 0.43 without Cr on BN, which was 2.2 eV too low. Three more were stopped unfinished.", "properties": {"electron barrier": {"bar": "missed, with an error in a change of substrate of 0.63 eV, against a bar of 0.40 and 1.31 for predicting no change", "least_change_taken_as_resolved": "0.65 eV"}, "hole barrier": {"bar": "missed, with an error in a change of substrate of 0.80 eV, against a bar of 0.40 and 1.71 for predicting no change", "least_change_taken_as_resolved": "0.8 eV"}}, "failed": {"a barrier's change between two metals on one substrate": "an error of 0.44 eV, against a bar of 0.40 and 0.38 for predicting no change", "work of separation": "an error in a change of 1.04 J/m², against a bar of 0.45 and 0.54 for predicting no change"}}, "known_limit": "Against measurements of liquid metals on crystals with a gap, this method's works of separation did worse than predicting no change. They are those of ideal, clean faces, and can be many times the measured ones, above all on diamond, SiC and nitrides. Where a line on other endings gives only their values, their warnings weren't printed. Such an ending may have a field, charge in its bands, next to no gap or rearranged atoms, as about half of those in a test of junctions did. Our DFT code often warns that a k-mesh, which is shifted off Γ, lacks the crystal's symmetry. For 107 bulk crystals with that warning, the HSE06 gaps were within 0.1 eV of VASP's. Its effect on the slabs is untested.", "warnings": ["Nothing tests whether the two crystals would react, or whether this interface could be grown. Other faces, endings or oxygen contents can give very different values."], "substrate": {"formula": "CaF2", "space_group": "Fm-3m", "lattice_lengths_A": [5.427, 5.427, 5.427], "face": "(111)", "cells_in_the_ending": 1, "outer_planes_before_relaxing": "F, Ca at 0.8 Å, F at 1.6 Å", "hse06_gap_eV": 9.49, "spin_orbit_coupling_included": false, "bare_ionisation_energy_eV": 9.67, "bare_electron_affinity_eV": 0.18}, "film": {"formula": "PdCoO2", "space_group": "R-3m", "lattice_lengths_A": [2.817, 2.817, 17.74], "face": "(0001)", "cells_in_the_ending": 1, "outer_planes_before_relaxing": "Pd, O at 2.0 Å, Co at 3.0 Å", "bare_work_function_eV": 4.32}, "fit": "7 cells of PdCoO₂(0001) on 4 of CaF₂(111), with [5-4-10] along [10-1], in 51.0 Å² and 128 atoms; the film is strained by +3.0% and +3.0% in the plane and −0.9% along its normal", "values": {"electron_barrier_eV": 3.12, "hole_barrier_eV": 6.37, "work_of_separation_J_per_m2": 0.91, "shortest_distance_across_A": 2.17, "interface_dipole_eV": 1.02}, "standard_errors": {}, "definitions": {"electron_barrier_eV": "The substrate's conduction edge less the Fermi level.", "hole_barrier_eV": "The Fermi level less the substrate's valence edge.", "work_of_separation_J_per_m2": "The energy to part the interface into two relaxed slabs, with the film still strained.", "shortest_distance_across_A": "The shortest distance between an atom of the substrate and one of the film.", "interface_dipole_eV": "How far joining raises the film's levels against the substrate's, from where a common vacuum level puts them."}, "search": ["the learned potential PET-MAD, with D3's dispersion, relaxed 32 placings of 2 pairs of endings, and has a work of separation of 1.11 J/m² for this one", "CaF₂ ends, before relaxing and in one cell of its face, in F, Ca at 0.8 Å, F at 1.6 Å", "PdCoO₂ ends, before relaxing and in one cell of its face, in Pd, O at 2.0 Å, Co at 3.0 Å"], "other_endings": ["in the same DFT with PdCoO₂ ending in O, Co at 1.0 Å, O at 1.9 Å, which ranks 0.62 J/m² behind: electron barrier 7.35 eV, hole barrier 2.14 eV, dipole +0.35 eV and work of separation 0.32 J/m²"], "bonding": "shortest distance across 2.17 Å (Pd–F, the film's atom first); contacts within 1.17 times their covalent radii and 0.7 Å of both atoms' shortest: Pd–F 5.9 per nm² at 2.17–2.22 Å, Pd–Ca 7.8 per nm² at 2.83–3.63 Å", "structure": {"cell_A": [[7.675, 0.0, 0.0], [-3.837, 6.647, 0.0], [0.0, 0.0, 43.2]], "symbols": "F Ca F F Ca F F Ca F F Ca F F Ca F F Ca F F Ca F F Ca F F Ca F F Ca F F Ca F F Ca F F Ca F F Ca F F Ca F F Ca F F Ca F F Ca F F Ca F F Ca F F Ca F F Ca F F Ca F F Ca F O Co O Pd O Co O Pd O Co O Pd O Co O Pd O Co O Pd O Co O Pd O Co O Pd O Co O Pd O Co O Pd O Co O Pd O Co O Pd O Co O Pd O Co O Pd O Co O Pd", "substrate_atoms": 72, "positions_from_the_learned_potential_A": [[0.0, 0.0, 7.08], [1.92, 1.11, 7.89], [0.0, 2.22, 8.68], [1.92, 1.11, 10.22], [-0.0, 2.21, 11.01], [3.84, 6.64, 11.8], [0.0, 2.22, 13.37], [0.0, 0.0, 14.15], [1.92, 1.11, 14.93], [0.0, 0.0, 16.5], [1.92, 1.11, 17.28], [0.0, 2.22, 18.07], [1.92, 1.11, 19.67], [-0.0, 2.22, 20.39], [0.03, 0.0, 21.23], [-0.04, 2.24, 22.79], [7.66, 0.01, 23.49], [1.76, 1.15, 24.41], [-1.91, 3.33, 7.08], [0.0, 4.43, 7.89], [-1.91, 5.54, 8.68], [0.0, 4.43, 10.22], [-1.92, 5.54, 11.01], [5.76, 3.32, 11.8], [-1.92, 5.54, 13.37], [-1.92, 3.32, 14.15], [0.0, 4.43, 14.93], [-1.92, 3.32, 16.5], [-0.0, 4.43, 17.28], [-1.92, 5.54, 18.07], [0.0, 4.43, 19.69], [-1.91, 5.54, 20.39], [5.73, 3.33, 21.27], [-1.88, 5.53, 22.86], [-1.92, 3.34, 23.56], [0.16, 4.43, 24.42], [3.84, 0.0, 7.08], [5.76, 1.11, 7.89], [3.84, 2.22, 8.68], [5.76, 1.11, 10.22], [3.83, 2.21, 11.01], [0.0, 6.64, 11.8], [3.84, 2.22, 13.37], [3.84, -0.0, 14.15], [5.76, 1.11, 14.93], [3.84, -0.0, 16.5], [5.76, 1.11, 17.28], [3.84, 2.22, 18.07], [5.76, 1.11, 19.68], [3.84, 2.21, 20.39], [3.82, 0.02, 21.26], [3.85, 2.21, 22.9], [0.01, 6.64, 23.56], [5.77, 0.99, 24.4], [1.92, 3.33, 7.08], [3.84, 4.43, 7.89], [1.92, 5.54, 8.68], [3.84, 4.43, 10.22], [1.92, 5.54, 11.01], [1.92, 3.32, 11.8], [1.92, 5.54, 13.37], [1.92, 3.32, 14.15], [3.84, 4.43, 14.93], [1.92, 3.32, 16.5], [3.84, 4.43, 17.28], [1.92, 5.54, 18.07], [3.84, 4.43, 19.67], [1.92, 5.54, 20.39], [1.93, 3.3, 21.25], [1.92, 5.53, 22.75], [1.93, 3.31, 23.52], [3.82, 4.51, 24.38], [7.27, 0.03, 36.12], [3.98, 5.1, 35.28], [4.53, 3.51, 34.33], [4.53, 3.51, 32.36], [4.52, 3.51, 30.36], [7.27, 0.03, 29.41], [3.98, 5.09, 28.48], [3.91, 4.96, 26.48], [5.08, 1.93, 36.12], [5.62, 0.35, 35.28], [2.33, 5.41, 34.33], [2.34, 5.41, 32.36], [2.34, 5.41, 30.35], [5.08, 1.93, 29.45], [5.63, 0.34, 28.49], [5.7, 0.46, 26.49], [0.69, 5.73, 36.12], [1.24, 4.15, 35.28], [1.79, 2.56, 34.33], [1.79, 2.56, 32.36], [1.79, 2.57, 30.36], [0.69, 5.72, 29.43], [1.24, 4.15, 28.49], [1.02, 4.24, 26.49], [2.88, 3.83, 36.12], [3.43, 2.25, 35.28], [3.98, 0.67, 34.33], [3.98, 0.66, 32.36], [3.98, 0.65, 30.36], [2.89, 3.83, 29.42], [3.44, 2.24, 28.54], [3.49, 2.2, 26.49], [2.33, 0.98, 36.12], [-0.96, 6.05, 35.28], [-0.41, 4.46, 34.33], [-0.4, 4.46, 32.36], [-0.4, 4.46, 30.37], [2.34, 0.98, 29.44], [-0.96, 6.04, 28.56], [-1.06, 6.01, 26.51], [-2.05, 4.78, 36.12], [-1.5, 3.2, 35.28], [6.72, 1.62, 34.33], [6.72, 1.61, 32.36], [6.73, 1.6, 30.36], [-2.05, 4.78, 29.45], [-1.51, 3.2, 28.58], [-1.51, 3.17, 26.53], [0.14, 2.88, 36.12], [0.69, 1.3, 35.28], [-2.6, 6.36, 34.33], [-2.6, 6.36, 32.36], [-2.61, 6.37, 30.36], [0.14, 2.88, 29.44], [0.69, 1.3, 28.49], [0.89, 1.31, 26.48]], "relaxed_positions_A": [[0.0, 0.0, 7.08], [1.92, 1.11, 7.89], [0.0, 2.22, 8.68], [1.92, 1.11, 10.22], [-0.0, 2.21, 11.01], [3.84, 6.64, 11.8], [0.0, 2.22, 13.37], [0.0, 0.0, 14.15], [1.92, 1.11, 14.93], [0.0, 0.0, 16.5], [1.92, 1.11, 17.28], [0.0, 2.22, 18.07], [1.92, 1.1, 19.63], [-0.0, 2.22, 20.41], [0.02, -0.0, 21.19], [-0.05, 2.24, 22.74], [7.66, -0.01, 23.5], [1.76, 1.16, 24.3], [-1.91, 3.33, 7.08], [0.0, 4.43, 7.89], [-1.91, 5.54, 8.68], [0.0, 4.43, 10.22], [-1.92, 5.54, 11.01], [5.76, 3.32, 11.8], [-1.92, 5.54, 13.37], [-1.92, 3.32, 14.15], [0.0, 4.43, 14.93], [-1.92, 3.32, 16.5], [0.0, 4.43, 17.28], [-1.92, 5.54, 18.07], [0.01, 4.43, 19.64], [-1.91, 5.53, 20.42], [5.74, 3.33, 21.2], [-1.88, 5.51, 22.79], [-1.9, 3.32, 23.61], [0.19, 4.43, 24.34], [3.84, 0.0, 7.08], [5.76, 1.11, 7.89], [3.84, 2.22, 8.68], [5.76, 1.11, 10.22], [3.83, 2.21, 11.01], [0.0, 6.64, 11.8], [3.84, 2.22, 13.37], [3.84, 0.0, 14.15], [5.76, 1.11, 14.93], [3.84, 0.0, 16.5], [5.76, 1.11, 17.28], [3.84, 2.22, 18.07], [5.76, 1.1, 19.63], [3.85, 2.21, 20.42], [3.83, 0.01, 21.22], [3.87, 2.2, 22.81], [-0.01, 6.63, 23.59], [5.76, 0.95, 24.31], [1.92, 3.33, 7.08], [3.84, 4.43, 7.89], [1.92, 5.54, 8.68], [3.84, 4.43, 10.22], [1.92, 5.54, 11.01], [1.92, 3.32, 11.8], [1.92, 5.54, 13.37], [1.92, 3.32, 14.15], [3.84, 4.43, 14.93], [1.92, 3.32, 16.5], [3.84, 4.43, 17.28], [1.92, 5.54, 18.07], [3.83, 4.43, 19.63], [1.92, 5.53, 20.41], [1.94, 3.29, 21.2], [1.92, 5.52, 22.69], [1.96, 3.31, 23.52], [3.81, 4.51, 24.3], [7.25, 0.06, 36.05], [3.96, 5.13, 35.22], [4.51, 3.55, 34.26], [4.51, 3.54, 32.3], [4.5, 3.54, 30.31], [7.26, 0.06, 29.35], [3.97, 5.11, 28.41], [3.87, 4.94, 26.42], [5.06, 1.96, 36.05], [5.61, 0.38, 35.22], [2.32, 5.44, 34.26], [2.32, 5.44, 32.3], [2.33, 5.44, 30.29], [5.07, 1.96, 29.4], [5.61, 0.38, 28.42], [5.68, 0.49, 26.43], [0.68, 5.76, 36.05], [1.22, 4.18, 35.22], [1.77, 2.6, 34.26], [1.77, 2.59, 32.3], [1.78, 2.6, 30.3], [0.68, 5.76, 29.37], [1.21, 4.17, 28.42], [0.94, 4.26, 26.43], [2.87, 3.86, 36.05], [3.42, 2.28, 35.22], [3.96, 0.7, 34.26], [3.97, 0.69, 32.3], [3.97, 0.68, 30.31], [2.87, 3.86, 29.36], [3.43, 2.27, 28.48], [3.48, 2.19, 26.44], [2.32, 1.01, 36.05], [-0.97, 6.08, 35.22], [-0.42, 4.49, 34.26], [-0.42, 4.49, 32.3], [-0.41, 4.49, 30.31], [2.33, 1.01, 29.39], [-0.97, 6.07, 28.49], [-1.14, 6.0, 26.44], [-2.07, 4.81, 36.05], [-1.52, 3.23, 35.22], [6.71, 1.65, 34.26], [6.71, 1.64, 32.3], [6.72, 1.63, 30.3], [-2.06, 4.8, 29.4], [-1.52, 3.23, 28.52], [-1.59, 3.19, 26.42], [0.13, 2.91, 36.05], [0.67, 1.33, 35.22], [-2.61, 6.39, 34.26], [-2.61, 6.39, 32.3], [-2.63, 6.4, 30.3], [0.12, 2.91, 29.38], [0.67, 1.34, 28.42], [0.88, 1.34, 26.42]], "largest_force_eV_per_A": 0.059}, "run_times": ["structure search with the learned potential PET-MAD and D3 (128 atoms): 252 s on 16 vCPUs (AMD EPYC).", "r²SCAN+rVV10 potentials and edges of a bulk crystal in our DFT code (3 atoms): 9 s on 16 vCPUs (Intel Xeon).", "HSE06 band edges of a bulk crystal in our DFT code (3 atoms): 5 s on 16 vCPUs (Intel Xeon).", "r²SCAN+rVV10 relaxation of a slab in our DFT code, 5 runs (56 to 128 atoms): 75 to 1,346 s each on 16 vCPUs (AMD EPYC).", "r²SCAN+rVV10 single point of a slab in our DFT code, 5 runs (56 to 128 atoms): 74 to 512 s each on 16 vCPUs (AMD EPYC)."]}